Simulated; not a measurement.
{"material": "F-43m GaN(110) on Ia-3 Y₂O₃(110)", "family": "junctions of semiconductors and insulators", "design": {"substrate": "Y2O3", "film": "GaN F-43m", "fit": 1}, "method": "One abrupt interface between two stoichiometric slabs in vacuum, at 0 K, with the film strained to the substrate. Indices are on the axes of each space group's standard setting. Each crystal was relaxed beforehand in r²SCAN+rVV10 in VASP. The learned potential PET-MAD ranked its faces and endings, and with D3 chose the arrangement, and but for magnetic metals and some other magnets set the film's thinning and inner displacements and each slab's far face, which DFT holds as they are. r²SCAN+rVV10 in our DFT code (PAW, 480 eV, dipole correction) relaxed up to 6 Å on each side of the interface, and the same atoms of each slab alone, for up to three pairs of endings. The values are those of the pair with the highest work of separation less the cost of its two cuts, which is the potential's less what the bare slabs gain in DFT. Band edges are those of the unstrained bulk crystals in HSE06, plus any spin–orbit shift from r²SCAN in VASP, lined up by the atoms' potentials in each slab's middle, and followed to the interface along any field there.", "check_against_measurements": {"summary": "The valence offsets were compared with published measurements on 103 pairs, whatever face was measured, and the conduction offsets on 40, many of them derived from measured gaps. They were 0.91 and 0.93 eV off (root mean square). Half of the valence offsets were within 0.38 eV, but 19 missed by over 1 eV, and the worst by 3.9 eV. Sorted afterwards, those with a face that is said to be made neutral by a partly filled plane, or with a warning of a field, did no better than predicting no change, and those with a gap of over 6 eV were about 1.2 eV off. The work and the dipole are unchecked. About a fifth of the library was added after this comparison: most of its magnets, ordered alloys and semimetals, every crystal of over 24 atoms, and those with Pr, Nd or a noble gas.", "properties": {"valence offset": {"bar": "missed, with a mean error in a change of 0.92 eV, against a bar of 0.35 and 1.76 for predicting no change", "least_change_taken_as_resolved": "0.95 eV"}, "conduction offset": {"bar": "missed, with a mean error in a change of 0.70 eV, against a bar of 0.35 and 1.42 for predicting no change", "least_change_taken_as_resolved": "0.95 eV"}}}, "known_limit": "Our DFT code often warns that a k-mesh, which is shifted off Γ, lacks the crystal's symmetry. For 107 bulk crystals with that warning, the HSE06 gaps were within 0.1 eV of VASP's. Its effect on the slabs is untested.", "warnings": ["Only those faces of Y₂O₃ that have small cells were tried, so it may have one of lower energy.", "Nothing tests how far the two crystals would react in time, or whether this interface could be grown. Other faces, endings or oxygen contents can give very different values."], "caution": "Some of these results are doubtful; see the notes after them.", "substrate": {"formula": "Y2O3", "space_group": "Ia-3", "lattice_lengths_A": [10.585, 10.585, 10.585], "face": "(110)", "cells_in_the_ending": 1, "outer_planes_before_relaxing": "Y₃O₃, YO₃ at 0.4 Å, YO₃ at 1.9 Å, Y₃O₂ at 2.2 Å", "on_the_relaxed_bare_face": "each element's outermost atom lies at a depth of 0.0 Å for O and 0.1 Å for Y", "hse06_gap_eV": 5.68, "r2scan_rvv10_gap_without_spin_orbit_coupling_eV": 4.61, "spin_orbit_coupling_included": true, "bare_ionisation_energy_eV": 5.93, "bare_electron_affinity_eV": 0.25}, "film": {"formula": "GaN", "space_group": "F-43m", "lattice_lengths_A": [4.497, 4.497, 4.497], "face": "(110)", "cells_in_the_ending": 1, "outer_planes_before_relaxing": "GaN, GaN at 1.6 Å", "on_the_relaxed_bare_face": "each element's outermost atom lies at a depth of 0.0 Å for N and 0.2 Å for Ga", "note": "The lattice lengths are the unstrained crystal's, and the bare levels the strained film's.", "hse06_gap_eV": 3.0, "r2scan_rvv10_gap_without_spin_orbit_coupling_eV": 2.14, "spin_orbit_coupling_included": true, "bare_ionisation_energy_eV": 6.61, "bare_electron_affinity_eV": 3.61}, "fit": "6 cells of GaN(110) on 1 of Y₂O₃(110), with [1-14] along [1-1-1], in 79.2 Å² and 244 atoms; the film is strained by −3.9% and −3.9% in the plane and +2.5% along its normal", "values": {"valence_offset_eV": 1.5, "conduction_offset_eV": -1.18, "work_of_separation_J_per_m2": 1.63, "shortest_distance_across_A": 1.86, "interface_dipole_eV": 2.18, "alignment": "straddling (type I), with the lower conduction edge in GaN and the higher valence edge in GaN"}, "standard_errors": {"work_of_separation_J_per_m2": 0.02, "valence_offset_eV": 0.16, "conduction_offset_eV": 0.16, "interface_dipole_eV": 0.07, "shortest_distance_across_A": 0.02}, "definitions": {"valence_offset_eV": "The film's valence edge less the substrate's.", "conduction_offset_eV": "The film's conduction edge less the substrate's.", "work_of_separation_J_per_m2": "The energy to part the interface into two relaxed slabs, with the film still strained.", "shortest_distance_across_A": "The shortest distance between an atom of the substrate and one of the film.", "interface_dipole_eV": "How far joining raises the film's levels against the substrate's, from where a common vacuum level puts them.", "standard_errors": "Rough allowances for tied endings, a field in a slab, charge in r²SCAN's bands or a semimetal's gap on the k-mesh. They aren't statistical, and leave out the method's own error."}, "search": ["the learned potential PET-MAD, with D3's dispersion, relaxed 64 placings of 2 pairs of endings, and has a work of separation of 1.66 J/m² for this one", "Y₂O₃ ends, before relaxing and in one cell of its face, in Y₃O₃, YO₃ at 0.4 Å, YO₃ at 1.9 Å, Y₃O₂ at 2.2 Å", "GaN ends, before relaxing and in one cell of its face, in GaN, GaN at 1.6 Å"], "other_endings": ["in the same DFT with Y₂O₃ ending in YO₃, Y₃O₂ at 0.4 Å, O at 0.6 Å, Y₃O₃ at 2.1 Å, which ranks 0.03 J/m² behind: valence offset +1.82 eV, conduction offset −0.86 eV, dipole +2.33 eV and work of separation 1.59 J/m², with a bare ionisation energy of 6.10 eV for Y₂O₃ and Ga–O nearest across (its joined cell's furthest atom, of O, moved 2.16 Å; less sure, for a rearranged joined cell)", "another pair of endings ties with the first, in this ranking or in the potential's alone, so its values could have come first"], "bonding": "shortest distance across 1.86 Å (Ga–O, the film's atom first); contacts within 1.17 times their covalent radii and 0.7 Å of both atoms' shortest: Ga–O 6.3 per nm² at 1.86–1.98 Å, N–Y 11.4 per nm² at 2.32–2.87 Å, Ga–Y 1.3 per nm² at 2.81 Å", "structure": {"cell_A": [[9.167, 0.0, 0.0], [-3.056, 8.643, 0.0], [0.0, 0.0, 50.4]], "symbols": "O Y O O Y Y O O Y O Y O O O Y Y O O O Y O Y O O Y Y O O Y O Y O O O Y Y O O O Y O Y O O Y Y O O Y O Y O O O Y Y O O O Y O Y O O Y Y O O Y O Y O O O Y Y O O O Y O Y O O Y Y O O Y O Y O O O Y Y O O O Y Ga N Ga N Ga N Ga N Ga N Ga N Ga N Ga N Ga N Ga N Ga N Ga N Ga N Ga N Ga N Ga N Ga N Ga N Ga N Ga N Ga N Ga N Ga N Ga N Ga N Ga N Ga N Ga N Ga N Ga N Ga N Ga N Ga N Ga N Ga N Ga N Ga N Ga N Ga N Ga N Ga N Ga N Ga N Ga N Ga N Ga N Ga N Ga N Ga N Ga N Ga N Ga N Ga N Ga N Ga N Ga N Ga N Ga N Ga N Ga N Ga N Ga N Ga N Ga N Ga N Ga N Ga N Ga N Ga N Ga N Ga N Ga N", "substrate_atoms": 100, "positions_from_the_learned_potential_A": [[0.86, 4.26, 6.72], [4.31, 0.22, 6.91], [3.83, 2.34, 6.79], [6.65, 5.92, 6.94], [1.54, 2.23, 7.09], [4.61, 6.53, 7.12], [2.45, 6.98, 6.98], [-0.66, 1.96, 7.29], [-1.24, 4.17, 7.27], [2.27, 0.02, 7.33], [1.72, 5.35, 8.43], [5.25, 7.83, 8.67], [5.25, 0.82, 8.73], [4.04, 5.23, 8.71], [4.41, 3.0, 8.82], [-1.72, 7.27, 8.74], [6.6, 3.38, 8.96], [2.09, 3.11, 9.01], [-0.47, 5.4, 8.97], [7.48, 1.26, 9.07], [-0.73, 8.54, 10.38], [4.38, 6.63, 10.5], [2.06, 6.44, 10.45], [-0.46, 2.31, 10.65], [-1.51, 4.33, 10.72], [4.58, 0.0, 10.73], [6.59, 6.34, 10.78], [4.05, 2.21, 10.95], [1.74, 2.03, 10.95], [6.85, 0.08, 11.04], [-1.33, 7.42, 12.34], [6.58, 3.24, 12.42], [4.05, 5.59, 12.43], [-0.47, 5.26, 12.5], [1.73, 5.68, 12.58], [7.84, 1.36, 12.58], [2.06, 3.47, 12.67], [0.86, 7.84, 12.74], [0.86, 0.81, 12.75], [4.38, 3.38, 12.83], [3.92, 8.64, 14.13], [7.44, 4.46, 14.21], [-2.33, 6.71, 14.22], [3.78, 1.84, 14.37], [4.58, 6.48, 14.45], [1.53, 2.16, 14.45], [-0.73, 2.48, 14.54], [2.33, 6.25, 14.69], [1.73, 8.5, 14.7], [5.25, 4.33, 14.77], [7.84, 0.94, 16.08], [2.19, 3.52, 16.16], [-0.86, 5.12, 16.17], [0.99, 0.85, 16.24], [-1.73, 7.28, 16.33], [4.38, 2.96, 16.33], [0.47, 7.7, 16.41], [5.12, 7.38, 16.48], [5.64, 1.08, 16.49], [1.33, 5.54, 16.57], [5.38, 4.23, 17.88], [1.33, 2.3, 17.95], [8.17, 2.12, 17.96], [2.58, 6.62, 18.11], [4.58, 0.0, 18.2], [-1.53, 4.32, 18.2], [3.53, 2.02, 18.28], [-2.06, 6.52, 18.43], [4.78, 6.34, 18.44], [0.73, 4.41, 18.52], [4.78, 3.13, 19.83], [0.47, 7.55, 19.91], [0.96, 1.26, 19.95], [5.66, 0.93, 19.96], [7.82, 1.39, 20.1], [1.73, 5.63, 20.08], [5.14, 7.82, 20.14], [7.01, 3.54, 20.32], [3.9, 5.15, 20.12], [-1.72, 7.69, 20.29], [0.89, 4.26, 21.65], [4.4, 0.06, 21.65], [3.7, 2.21, 21.56], [6.83, 6.17, 21.89], [1.51, 2.13, 21.94], [4.55, 6.53, 21.9], [2.34, 6.79, 22.02], [8.44, 1.94, 22.39], [-1.27, 4.22, 22.32], [-0.88, 8.6, 22.35], [2.06, 5.28, 23.64], [5.06, 7.46, 24.02], [5.68, 0.87, 23.38], [4.0, 4.77, 22.84], [4.33, 2.85, 23.56], [-1.88, 7.23, 23.76], [6.46, 3.5, 24.14], [2.07, 2.93, 24.02], [-0.15, 5.61, 23.84], [7.77, 1.51, 24.39], [7.66, 2.94, 43.43], [7.27, 1.18, 43.68], [0.2, 5.16, 42.02], [-0.34, 3.35, 41.98], [7.84, 3.0, 40.34], [6.27, 4.06, 40.37], [0.21, 5.16, 38.73], [-0.34, 3.35, 38.73], [7.85, 3.0, 37.11], [6.28, 4.07, 37.1], [1.23, 2.28, 35.48], [-0.34, 3.35, 35.48], [7.85, 3.0, 33.85], [7.3, 1.19, 33.85], [0.21, 5.16, 32.22], [-0.34, 3.35, 32.22], [7.84, 2.98, 30.6], [6.28, 4.07, 30.62], [0.2, 5.13, 28.95], [-0.34, 3.32, 29.0], [7.89, 2.94, 27.36], [6.35, 4.08, 27.43], [-0.18, 5.1, 25.72], [-0.37, 3.24, 25.69], [3.59, 1.5, 43.43], [0.14, 8.38, 43.68], [5.3, 3.72, 42.02], [4.75, 1.91, 41.98], [3.77, 1.56, 40.34], [2.19, 2.62, 40.37], [5.3, 3.72, 38.73], [4.75, 1.91, 38.73], [3.78, 1.56, 37.11], [2.2, 2.63, 37.1], [6.32, 0.84, 35.48], [4.75, 1.91, 35.48], [3.78, 1.56, 33.85], [0.17, 8.39, 33.85], [5.3, 3.72, 32.22], [4.75, 1.91, 32.22], [3.79, 1.57, 30.61], [2.21, 2.62, 30.59], [5.3, 3.74, 29.01], [4.79, 1.93, 29.02], [3.82, 1.63, 27.42], [2.23, 2.65, 27.35], [5.47, 3.72, 25.83], [4.6, 1.93, 25.74], [8.68, 0.06, 43.43], [5.23, 6.94, 43.68], [1.22, 2.28, 42.02], [0.68, 0.47, 41.98], [8.86, 0.12, 40.34], [7.29, 1.18, 40.37], [1.23, 2.28, 38.73], [0.68, 0.47, 38.73], [8.87, 0.12, 37.11], [7.3, 1.19, 37.1], [-0.81, 8.05, 35.48], [0.68, 0.47, 35.48], [8.87, 0.12, 33.85], [5.26, 6.95, 33.85], [1.23, 2.28, 32.22], [0.68, 0.47, 32.22], [8.86, 0.13, 30.58], [7.28, 1.17, 30.56], [1.24, 2.29, 28.95], [0.68, 0.46, 28.93], [8.8, 0.16, 27.29], [7.24, 1.17, 27.2], [1.33, 2.39, 25.67], [0.74, 0.56, 25.54], [1.55, 7.26, 43.43], [1.16, 5.5, 43.68], [6.32, 0.84, 42.02], [2.72, 7.67, 41.98], [1.73, 7.32, 40.34], [0.16, 8.39, 40.37], [6.32, 0.84, 38.73], [2.71, 7.67, 38.73], [1.74, 7.33, 37.11], [0.17, 8.39, 37.1], [4.29, 6.61, 35.48], [2.71, 7.67, 35.48], [1.74, 7.33, 33.85], [1.18, 5.51, 33.85], [6.32, 0.84, 32.22], [2.71, 7.67, 32.22], [1.75, 7.32, 30.59], [0.2, 8.4, 30.65], [6.34, 0.83, 28.87], [2.68, 7.66, 28.94], [1.73, 7.2, 27.32], [0.27, 8.44, 27.53], [5.21, 0.34, 25.1], [2.42, 7.26, 25.52], [6.64, 5.82, 43.43], [6.25, 4.06, 43.68], [-0.81, 8.04, 42.02], [-1.36, 6.23, 41.98], [6.82, 5.88, 40.34], [5.25, 6.94, 40.37], [-0.81, 8.05, 38.73], [-1.36, 6.23, 38.73], [6.83, 5.88, 37.11], [5.26, 6.95, 37.1], [0.21, 5.16, 35.48], [-1.36, 6.23, 35.48], [6.83, 5.88, 33.85], [6.28, 4.07, 33.85], [-0.81, 8.05, 32.22], [-1.36, 6.23, 32.22], [6.82, 5.88, 30.62], [5.25, 6.95, 30.58], [-0.81, 8.04, 29.1], [-1.36, 6.24, 29.03], [6.73, 5.93, 27.47], [5.17, 6.99, 27.3], [-1.0, 8.13, 26.28], [-1.51, 6.4, 25.91], [2.57, 4.38, 43.43], [2.17, 2.62, 43.68], [4.28, 6.6, 42.02], [3.74, 4.79, 41.98], [2.75, 4.44, 40.34], [1.18, 5.5, 40.37], [4.29, 6.61, 38.73], [3.73, 4.79, 38.73], [2.76, 4.44, 37.11], [1.18, 5.51, 37.1], [5.3, 3.72, 35.48], [3.73, 4.79, 35.48], [2.76, 4.44, 33.85], [2.2, 2.63, 33.85], [4.29, 6.61, 32.22], [3.73, 4.79, 32.22], [2.75, 4.45, 30.58], [1.18, 5.51, 30.58], [4.26, 6.61, 28.95], [3.72, 4.79, 28.94], [2.8, 4.47, 27.24], [1.1, 5.41, 27.26], [4.27, 6.64, 25.58], [3.87, 4.77, 25.63]], "relaxed_positions_A": [[0.86, 4.26, 6.72], [4.31, 0.22, 6.91], [3.83, 2.34, 6.79], [6.65, 5.92, 6.94], [1.54, 2.23, 7.09], [4.61, 6.53, 7.12], [2.45, 6.98, 6.98], [-0.66, 1.96, 7.29], [-1.24, 4.17, 7.27], [2.27, 0.02, 7.33], [1.72, 5.35, 8.43], [5.25, 7.83, 8.67], [5.25, 0.82, 8.73], [4.04, 5.23, 8.71], [4.41, 3.0, 8.82], [-1.72, 7.27, 8.74], [6.6, 3.38, 8.96], [2.09, 3.11, 9.01], [-0.47, 5.4, 8.97], [7.48, 1.26, 9.07], [-0.73, 8.54, 10.38], [4.38, 6.63, 10.5], [2.06, 6.44, 10.45], [-0.46, 2.31, 10.65], [-1.51, 4.33, 10.72], [4.58, 0.0, 10.73], [6.59, 6.34, 10.78], [4.05, 2.21, 10.95], [1.74, 2.03, 10.95], [6.85, 0.08, 11.04], [-1.33, 7.42, 12.34], [6.58, 3.24, 12.42], [4.05, 5.59, 12.43], [-0.47, 5.26, 12.5], [1.73, 5.68, 12.58], [7.84, 1.36, 12.58], [2.06, 3.47, 12.67], [0.86, 7.84, 12.74], [0.86, 0.81, 12.75], [4.38, 3.38, 12.83], [3.92, 8.64, 14.13], [7.44, 4.46, 14.21], [-2.33, 6.71, 14.22], [3.78, 1.84, 14.37], [4.58, 6.48, 14.45], [1.53, 2.16, 14.45], [-0.73, 2.48, 14.54], [2.33, 6.25, 14.69], [1.73, 8.5, 14.7], [5.25, 4.33, 14.77], [7.84, 0.94, 16.08], [2.19, 3.52, 16.16], [-0.86, 5.12, 16.17], [0.99, 0.85, 16.24], [-1.73, 7.28, 16.33], [4.38, 2.96, 16.33], [0.47, 7.7, 16.41], [5.12, 7.38, 16.48], [5.64, 1.08, 16.49], [1.33, 5.54, 16.57], [5.38, 4.23, 17.88], [1.33, 2.3, 17.95], [8.17, 2.12, 17.96], [2.58, 6.62, 18.11], [4.58, 0.0, 18.2], [-1.53, 4.32, 18.2], [3.53, 2.02, 18.28], [-2.06, 6.52, 18.43], [4.78, 6.34, 18.44], [0.73, 4.41, 18.52], [4.78, 3.13, 19.83], [0.47, 7.55, 19.9], [0.96, 1.26, 19.94], [5.66, 0.93, 19.96], [7.82, 1.4, 20.11], [1.73, 5.64, 20.08], [5.15, 7.82, 20.13], [7.01, 3.54, 20.31], [3.91, 5.15, 20.11], [-1.72, 7.7, 20.3], [0.89, 4.26, 21.64], [4.4, 0.07, 21.64], [3.7, 2.21, 21.55], [6.83, 6.18, 21.89], [1.51, 2.14, 21.94], [4.55, 6.53, 21.89], [2.34, 6.8, 22.0], [8.45, 1.94, 22.38], [-1.27, 4.22, 22.33], [-0.88, 8.6, 22.35], [2.06, 5.29, 23.63], [5.04, 7.46, 24.01], [5.68, 0.87, 23.37], [3.99, 4.77, 22.82], [4.33, 2.86, 23.56], [-1.89, 7.24, 23.76], [6.46, 3.52, 24.13], [2.07, 2.92, 24.01], [-0.14, 5.61, 23.83], [7.77, 1.51, 24.39], [7.66, 2.93, 43.44], [7.27, 1.17, 43.69], [0.21, 5.16, 42.03], [-0.34, 3.34, 41.99], [7.85, 3.0, 40.35], [6.27, 4.06, 40.38], [0.21, 5.16, 38.74], [-0.34, 3.34, 38.74], [7.85, 3.0, 37.11], [6.28, 4.06, 37.11], [1.23, 2.28, 35.49], [-0.34, 3.34, 35.48], [7.85, 3.0, 33.86], [7.3, 1.18, 33.86], [0.21, 5.16, 32.23], [-0.34, 3.34, 32.23], [7.85, 2.98, 30.6], [6.29, 4.07, 30.62], [0.2, 5.13, 28.95], [-0.34, 3.32, 28.99], [7.89, 2.93, 27.35], [6.36, 4.08, 27.43], [-0.18, 5.11, 25.71], [-0.37, 3.24, 25.68], [3.59, 1.49, 43.44], [0.14, 8.37, 43.69], [5.3, 3.72, 42.03], [4.76, 1.9, 41.99], [3.77, 1.56, 40.35], [2.2, 2.62, 40.38], [5.31, 3.72, 38.74], [4.75, 1.9, 38.74], [3.78, 1.56, 37.11], [2.21, 2.62, 37.11], [6.33, 0.84, 35.49], [4.75, 1.9, 35.48], [3.78, 1.56, 33.86], [0.17, 8.38, 33.86], [5.31, 3.72, 32.23], [4.75, 1.9, 32.23], [3.8, 1.57, 30.61], [2.21, 2.62, 30.59], [5.31, 3.74, 29.01], [4.79, 1.92, 29.02], [3.82, 1.63, 27.42], [2.23, 2.65, 27.34], [5.47, 3.72, 25.83], [4.62, 1.93, 25.74], [8.68, 0.05, 43.44], [5.23, 6.93, 43.69], [1.23, 2.28, 42.03], [0.68, 0.46, 41.99], [8.86, 0.12, 40.35], [7.29, 1.18, 40.38], [1.23, 2.28, 38.74], [0.68, 0.46, 38.74], [8.87, 0.12, 37.11], [7.3, 1.18, 37.11], [-0.8, 8.04, 35.49], [0.68, 0.46, 35.48], [8.87, 0.12, 33.86], [5.26, 6.94, 33.86], [1.23, 2.28, 32.23], [0.68, 0.46, 32.23], [8.86, 0.12, 30.58], [7.28, 1.16, 30.57], [1.24, 2.29, 28.95], [0.68, 0.46, 28.93], [8.8, 0.16, 27.28], [7.24, 1.17, 27.19], [1.33, 2.39, 25.67], [0.74, 0.55, 25.54], [1.55, 7.25, 43.44], [1.16, 5.49, 43.69], [6.32, 0.83, 42.03], [2.72, 7.66, 41.99], [1.73, 7.32, 40.35], [0.16, 8.38, 40.38], [6.33, 0.84, 38.74], [2.72, 7.66, 38.74], [1.74, 7.32, 37.11], [0.17, 8.38, 37.11], [4.29, 6.6, 35.49], [2.72, 7.66, 35.48], [1.74, 7.32, 33.86], [1.19, 5.5, 33.86], [6.33, 0.84, 32.23], [2.72, 7.66, 32.23], [1.76, 7.32, 30.59], [0.19, 8.4, 30.65], [6.34, 0.83, 28.87], [2.68, 7.65, 28.94], [1.73, 7.2, 27.32], [0.28, 8.43, 27.52], [5.21, 0.34, 25.09], [2.41, 7.25, 25.51], [6.64, 5.81, 43.44], [6.25, 4.05, 43.69], [-0.81, 8.04, 42.03], [-1.36, 6.22, 41.99], [6.83, 5.88, 40.35], [5.25, 6.94, 40.38], [-0.8, 8.04, 38.74], [-1.36, 6.22, 38.74], [6.84, 5.88, 37.11], [5.26, 6.94, 37.11], [0.21, 5.16, 35.49], [-1.36, 6.22, 35.48], [6.84, 5.88, 33.86], [6.28, 4.06, 33.86], [-0.8, 8.04, 32.23], [-1.36, 6.22, 32.23], [6.82, 5.88, 30.63], [5.25, 6.94, 30.58], [-0.8, 8.04, 29.09], [-1.36, 6.23, 29.02], [6.73, 5.93, 27.47], [5.16, 6.99, 27.29], [-1.0, 8.13, 26.28], [-1.51, 6.4, 25.9], [2.57, 4.37, 43.44], [2.18, 2.61, 43.69], [4.28, 6.6, 42.03], [3.74, 4.78, 41.99], [2.75, 4.44, 40.35], [1.18, 5.5, 40.38], [4.29, 6.6, 38.74], [3.73, 4.78, 38.74], [2.76, 4.44, 37.11], [1.19, 5.5, 37.11], [5.31, 3.72, 35.49], [3.73, 4.78, 35.48], [2.76, 4.44, 33.86], [2.21, 2.62, 33.86], [4.29, 6.6, 32.23], [3.73, 4.78, 32.23], [2.76, 4.44, 30.58], [1.18, 5.5, 30.58], [4.26, 6.61, 28.96], [3.72, 4.79, 28.94], [2.8, 4.47, 27.23], [1.1, 5.41, 27.25], [4.26, 6.64, 25.57], [3.86, 4.76, 25.62]], "largest_force_eV_per_A": 0.072}, "notes_on_the_results": {"warnings": ["The joined cell has rearranged, moving an atom of Ga in GaN by 1.4 Å, and another search could end elsewhere."]}, "run_times": ["structure search with the learned potential PET-MAD and D3 (244 atoms): 997 s on 16 vCPUs (AMD EPYC).", "r²SCAN+rVV10 potentials and edges of a bulk crystal in our DFT code, 2 runs (2 to 40 atoms): 6 to 9 s each on 16 vCPUs (AMD EPYC).", "HSE06 band edges of a bulk crystal in our DFT code (40 atoms): 12 s on 60 vCPUs (AMD EPYC).", "HSE06 band edges of a bulk crystal in our DFT code (2 atoms): 4 s on 16 vCPUs (AMD EPYC).", "r²SCAN+rVV10 relaxation of a slab in our DFT code, 5 runs (100 to 244 atoms): 71 to 921 s each on 16 vCPUs (AMD EPYC).", "r²SCAN+rVV10 single point of a slab in our DFT code, 2 runs (244 atoms): 270 to 329 s each on 60 vCPUs (AMD EPYC, Intel Xeon).", "r²SCAN+rVV10 single point of a slab in our DFT code, 3 runs (100 to 144 atoms): 81 to 205 s each on 16 vCPUs (AMD EPYC, Intel Xeon)."]}